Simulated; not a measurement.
{"formula": "BaVTe3", "space_group": "Cmc2_1", "property": "magnetic ground state among collinear orders", "method": {"name": "r²SCAN+rVV10", "program": "dft", "known_error": "On metals of V to Ni other than oxides and halides in our tests, it told rightly whether a magnet has a net moment or is an antiferromagnet in 82 of 96, made strong magnets' net moments 14% too large on average, and gave moments to 13 of 22 that have no magnetic order. Its competing phases and elements may have used any of our builds. Put on one zero, their energies agreed within 0.13 meV per atom in nine of ten, but about one magnetic run in fifty ended in another state."}, "notes": ["The moments are spins alone, and a site's is that within a sphere whose radius is about 0.4 of its atom's shortest bond.", "A label such as Te1 counts that element's sites, in the structure's order.", "The values with spin–orbit coupling rest on a further run, with no atom moved and the spins started along c. All the others leave it out.", "The polarisation is averaged over about 0.1 eV.", "Moments that are too large can reverse the polarisation's sign, as they do in iron.", "In our tests, without rVV10, r²SCAN made most magnetic metals' net moments too large, a few by over half. A weak moment can be several times too large, and even a large one may not be real."], "caution": "Some of these results are doubtful; see the notes after them.", "structure": {"cell": {"a": 7.673, "b": 12.842, "c": 6.266}, "sites": [["Ba", "4a", 0, 0.1601, 0], ["V", "4a", 0, 0.4803, 0.2563], ["Te", "4a", 0, 0.328, 0.5288], ["Te", "8b", 0.248, 0.0885, 0.4897]], "relaxed_in": "r²SCAN+rVV10", "starting_structure": "a guess, made by putting other elements into another crystal's structure, and relaxing or resizing it with learned potentials"}, "values": {"magnetic_order": "ferromagnetic", "kind_of_order_is_decided_in_this_method": true, "net_moment_μB_per_formula_unit": 1.05, "magnetisation_T": 0.079, "site_moments_μB": {"V": 1.76, "Te1": -0.2, "Te2": -0.16}, "spin_polarisation_at_fermi_level_percent": 67, "with_spin_orbit": {"sizes_of_spin_moments_μB": {"V": 1.78, "Te": 0.16}, "net_spin_moment_μB_per_formula_unit": 1.19}, "without_it_on_the_same_k_points": {"sizes_of_spin_moments_μB": {"V": 1.76, "Te": 0.18}, "net_spin_moment_μB_per_formula_unit": 1.05}, "list_of_orders": [{"order": "parallel spins", "energy_meV_per_magnetic_atom": 0}, {"order": "spins opposed in none of the V–V pairs at 3.17 Å and half at 7.48 Å", "energy_meV_per_magnetic_atom": 36}, {"order": "spins opposed in none of the V–V pairs at 3.17 Å and 3/4 at 7.48 Å", "energy_meV_per_magnetic_atom": 45}, {"order": "spins opposed in none of the V–V pairs at 3.17 Å and all at 7.48 Å", "energy_meV_per_magnetic_atom": 47}, {"order": "spins opposed in all of the V–V pairs at 3.17 Å and all at 7.48 Å", "energy_meV_per_magnetic_atom": 50}]}, "ground_state": {"method": "r²SCAN+rVV10", "program": "dft", "energy_above_hull_meV_per_atom": 125}, "notes_on_the_results": {"notes": ["By their coarse meshes of k-points, the list's energies can be several meV off.", "This is the lowest state found from 11 collinear starts. The list's distances and energies, per V, are from rougher runs with fewer k-points, on the structure relaxed from parallel spins. With the two compared states relaxed and with the full k-points, the best other state lies 19.5 meV per V higher. The list leaves out further states, from +67 up.", "The best other state, which lay at +36 meV per V in the rougher runs, has relaxed into a structure that differs from the ground state's by a strain of up to 1.2% and shifts of up to 0.10 Å. A start with parallel spins that is relaxed from there reaches no clearly lower form."]}}